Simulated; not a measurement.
{"series": "Adsorption of the hydrides of group 15 on β-Si₃N₄(0001) with 6.0 NH₂ and 6.0 NH per nm², beyond DFT", "what_changes": "the element", "about": "These values are gathered from the members' own records, and the series may have further members that aren't given here. A pair of members is compared in the methods that have both. The methods disagree on it if two put it in opposite orders, each by more than any stated margin, and it's otherwise too close to tell if one is within that margin. Signs are counted likewise. A percentage is null where the mean size is within the margin. Agreement between methods doesn't show that they're right.", "quantities": [{"quantity": "adsorption energy, in eV", "methods_and_checks": ["Plane-wave PAW DFT, with one adsorbate in a periodic slab's cell. A learned potential proposed the poses, r²SCAN+rVV10 relaxed the best, and the other functionals took its lowest structure, which they relaxed again on metals and left as it was elsewhere, so another form may be lower in them. Each value is for the lowest structure found in which the adsorbate stays whole, counted from the clean slab and the free adsorbate, and is negative for binding. A member that reacted in every start, or in effect in its lowest structure, is missing. Reactions weren't searched for and no barrier was calculated, so a member with no remark on a lower product may be only metastable too. Members can also differ in their cell, as each one's coverage shows, and unlike surfaces in their slab's thickness and in how fully they're ended. The methods beyond DFT are single points on r²SCAN+rVV10's structures. The RPA takes the whole slab and PBEsol's orbitals, and rSE adds renormalised single excitations. A CCSD(T)-corrected value is RPA+rSE's on the slab, or failing that r²SCAN+rVV10's, plus CCSD(T)'s difference from it on a capped cluster."], "members": [{"member": "NH3", "note": "0.7 per nm²; hydrogen-bonded; in r²SCAN+rVV10 its class is unchecked against measurements; in CCSD(T) its class is unchecked against measurements", "CCSD(T)-corrected": -0.22, "RPA+rSE": -0.26, "RPA": -0.16, "r²SCAN+rVV10": -0.3, "rev-vdW-DF2": -0.24, "RPBE-D3": -0.31, "HSE06-D3": -0.29, "ωB97M-V": -0.27}, {"member": "PH3", "note": "0.7 per nm²; no bond to the surface; in r²SCAN+rVV10 its class is unchecked against measurements; in CCSD(T) its class is unchecked against measurements", "CCSD(T)-corrected": -0.21, "RPA+rSE": -0.22, "RPA": -0.15, "r²SCAN+rVV10": -0.25, "rev-vdW-DF2": -0.21, "RPBE-D3": -0.24, "HSE06-D3": -0.3, "ωB97M-V": -0.26}], "agreement": {"margin": 0.05, "all methods": {"on_each_member's_sign": {"agree": 2, "disagree": 0}, "on_each_pair's_order": {"agree": 0, "disagree": 0, "too_close_to_tell": 1}}, "RPA+rSE against CCSD(T)-corrected": {"on_each_member's_sign": {"agree": 2, "disagree": 0}, "on_each_pair's_order": {"agree": 0, "disagree": 0, "too_close_to_tell": 1}, "mean_difference": -0.025, "mean_absolute_difference_as_percent_of_the_mean_size": 11.6, "mean_absolute_difference_in_changes_between_members_as_percent_of_their_mean_size": null}, "RPA against CCSD(T)-corrected": {"on_each_member's_sign": {"agree": 2, "disagree": 0}, "on_each_pair's_order": {"agree": 0, "disagree": 0, "too_close_to_tell": 1}, "mean_difference": 0.06, "mean_absolute_difference_as_percent_of_the_mean_size": 27.9, "mean_absolute_difference_in_changes_between_members_as_percent_of_their_mean_size": null}, "r²SCAN+rVV10 against CCSD(T)-corrected": {"on_each_member's_sign": {"agree": 2, "disagree": 0}, "on_each_pair's_order": {"agree": 0, "disagree": 0, "too_close_to_tell": 1}, "mean_difference": -0.06, "mean_absolute_difference_as_percent_of_the_mean_size": 27.9, "mean_absolute_difference_in_changes_between_members_as_percent_of_their_mean_size": null}, "rev-vdW-DF2 against CCSD(T)-corrected": {"on_each_member's_sign": {"agree": 2, "disagree": 0}, "on_each_pair's_order": {"agree": 0, "disagree": 0, "too_close_to_tell": 1}, "mean_difference": -0.01, "mean_absolute_difference_as_percent_of_the_mean_size": 4.7, "mean_absolute_difference_in_changes_between_members_as_percent_of_their_mean_size": null}, "RPBE-D3 against CCSD(T)-corrected": {"on_each_member's_sign": {"agree": 2, "disagree": 0}, "on_each_pair's_order": {"agree": 0, "disagree": 0, "too_close_to_tell": 1}, "mean_difference": -0.06, "mean_absolute_difference_as_percent_of_the_mean_size": 27.9, "mean_absolute_difference_in_changes_between_members_as_percent_of_their_mean_size": null}, "HSE06-D3 against CCSD(T)-corrected": {"on_each_member's_sign": {"agree": 2, "disagree": 0}, "on_each_pair's_order": {"agree": 0, "disagree": 0, "too_close_to_tell": 1}, "mean_difference": -0.08, "mean_absolute_difference_as_percent_of_the_mean_size": 37.2, "mean_absolute_difference_in_changes_between_members_as_percent_of_their_mean_size": null}, "ωB97M-V against CCSD(T)-corrected": {"on_each_member's_sign": {"agree": 2, "disagree": 0}, "on_each_pair's_order": {"agree": 0, "disagree": 0, "too_close_to_tell": 1}, "mean_difference": -0.05, "mean_absolute_difference_as_percent_of_the_mean_size": 23.3, "mean_absolute_difference_in_changes_between_members_as_percent_of_their_mean_size": null}}}]}